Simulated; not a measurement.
{"film": "amorphous In–Zn oxide (In:Zn = 1:2)", "defect": "an oxygen vacancy", "series": "Oxygen vacancies in amorphous In–Zn oxide (In:Zn = 1:2), from site to site", "method": "Plane-wave PAW DFT in our DFT code, at the one k-point (¼, ¼, ¼) and at the film's own fixed lattice. r²SCAN found the structures, with the middle of a smooth cutoff at 330 eV in the searches and then at 540 eV. HSE06, DD-PBE0 and HISS are single points at those structures, at 510 eV. DD-PBE0 has 1/ε∞ = 0.249 of exact exchange, by the film's calculated ε∞, and HISS is a double range-separated hybrid. An even number of electrons was relaxed without spin, and then tested for a lower magnetic state in r²SCAN, but in the hybrids only at saddles with a narrow gap. \"HSE06, relaxed\" is no single point, but has each structure converged again in HSE06. At each charge DFT relaxed starting structures about the site, and for a full shell that stayed there a learned potential proposed more. The lowest form at the site was taken, which needn't be the lowest in the cell. Where hops were searched, it then settled, step by step, into any lower minimum that it reaches with its electrons kept, either over less than 0.2 eV or, if that minimum is no hop away, by a way no higher than its lowest hop. Values are for the settled form unless they say otherwise. A vacancy lies at that O site of the perfect film which is left over when all O are matched to those by the least movement, so it can move while trapped electrons stay on some of the same metals. An ionised one often settles at another site, and its main level then includes that move. Annealing, which wasn't done, would let an ionised one find lower sites and the glass close up further about it, and so raise its levels. A hop moves an O or H by over 1.5 Å to another site, or changes what an H is bonded to. It keeps any trapped electrons at every minimum and saddle on its way, and in r²SCAN has a barrier back of at least 0.15 eV. Its barrier is r²SCAN's highest saddle over the start, with no zero-point energy or correction for images. Where it has several, those within 0.1 eV of that one were tested too, and some lower ones, as where its prefactor is large. Its rate adds the waiting time over any of them that lengthens the wait by a quarter or more in some method. An untested one may still be the slowest. A rate is along that one way, and counts no time in any minimum but the start. A hop's end may fall further. A single hop may be undone, so these aren't the activation energies of diffusion. Climbing-image nudged elastic bands (NEBs) ran towards the likeliest neighbouring minima. A saddle was sought at each hump, and any that converged was relaxed down both sides, until saddles, or NEBs with no hump, joined the two ends, or a few rounds had run. The lowest hops found are given, with each sort of end in turn. Rates are from harmonic transition-state theory with quantum modes and no thermal expansion, times Skodje and Truhlar's tunnelling factor for a parabolic barrier. A prefactor is one saddle's rate divided by exp(−barrier/kT), so it includes the zero-point energy, which the barrier leaves out. Every method's rate has r²SCAN's prefactor, in which any other mode within 15 cm⁻¹ of zero counts as 15. The modes are the whole cell's, at the lower cutoff. Structures and charges are r²SCAN's. In, Ga and Zn count as bonded to O within 2.65, 2.35 and 2.5 Å, and to H within 2.45, 2.2 and 2.25. A bond to O is broken or made if it passes that by 0.15 Å on both sides. Coordinates are in Å from the O, the vacant site, the H or the middle of two H.", "film's_making": "The film is modelled by 7 cubic, periodic and stoichiometric cells of 156 atoms, with no surface and no hydrogen of their own. A learned potential cooled each from a melt, at 10 K/ps from 1,900 to 700 K, at no pressure. 1 more of this film's cells was dropped for beginning to crystallise. r²SCAN relaxed the cells to zero pressure, though a cube keeps a shear stress of about 1 GPa, and aged them: it put a vacancy (neutral, and +2) or a proton at each O, or a hydride beside each metal atom, relaxed, undid that and relaxed again, and kept any form that was over 0.04 eV lower with no O–O or metal–metal bond. A wider search can still find lower ones. A sputtered or ALD film isn't made so, and its structure may differ.", "known_errors": "At 34 sites r²SCAN's search was repeated with twice the effort and another seed. Of their 50 lowest barriers, 37 stayed within 0.05 eV. The rest moved by a median of 24%, and three several-fold, mostly as the defect began in another form. At the full cutoff and with opposite finite differences, 12 hops' r²SCAN prefactors moved by 0.08 of a decade (root mean square; 20%), but the harmonic approximation itself wasn't tested. Converged again in cells eight times as large, in r²SCAN at the lower cutoff, 61 barriers moved by 0.10 eV (root mean square; 12% of their mean), and most where the defect rearranges the film widely. Nine more had saddles whose filled level lay over r²SCAN's conduction edge or within 0.3 eV of it, and at least four of those ionised. Even with their electrons kept at the defect, the nine fell by 25% on average (17% in HSE06 at those structures), and two by over 75%. At the same structures, 31 r²SCAN barriers differed in VASP by 0.05 eV (root mean square; 6%). Against the RPA at the same structures, 36 barriers of defects with H were on average 12% lower in r²SCAN, and 7 to 8% in HSE06 and DD-PBE0, while HISS's scattered by 12%. For 24 of bare vacancies, the root mean square difference was 5% in HSE06 and DD-PBE0, 10% in r²SCAN and 14% in HISS. ", "lab_check": "We found no measured barrier or rate that is known to be this defect's, so these values are unchecked. Models of films' anneals and transistors' drift that were built on like calculations have missed their tests against measurements.", "cell": {"atoms": "In24 Zn48 O84", "side_Å": 12.44, "film's_density_g/cm³": 6.17}, "site": "cell 7, site 140 (In2Zn2), an O that was chosen at random, apart from its cell's others", "charges": [{"charge": "+2", "start": {"vacant_O_site_in_the_perfect_film": {"its_metals_(and_how_many_O_each_has)": "Zn at 1.95 Å (4 O), Zn at 1.98 Å (4 O), In at 2.17 Å (6 O), In at 2.28 Å (6 O)", "Bader_charge_e": -1.3, "electron's_potential_energy_over_the_mean_at_O_eV": 0.41}}, "search": "11 relaxations at neighbouring places, 40 NEBs and 29 saddles", "hops": [{"hop": "the vacancy moves", "saddles_on_the_way": 4, "at_the_highest": "a rearrangement on the way", "film's_change": {"furthest_move": "O by 2.16 Å", "move_over_0.5_Å": "11 O, 12 Zn and 2 In", "bonds_broken": "2 In–O and 14 Zn–O", "bonds_made": "6 In–O and 11 Zn–O"}, "saddle": {"its_unstable_mode_moves_most": "Zn", "moving_O's_metals": "In at 2.11 Å (5 O), Zn at 2.22 Å (4 O), In at 2.28 Å (6 O), Zn at 2.33 Å (5 O), Zn at 2.43 Å (4 O)", "atoms_within_3.5_Å_of_the_moving_O_xyz": "O 0.00 0.00 0.00; In 1.31 -0.16 1.65; Zn 0.51 -2.07 -0.59; In -0.06 0.49 -2.22; Zn -2.18 -0.81 -0.17; Zn -1.13 2.14 0.18; O -2.39 0.91 0.86; O 1.14 -1.35 -2.31; O -1.94 -0.52 -2.15; O 1.90 -2.12 0.80; O 1.68 1.61 -2.05; O -1.39 -2.70 -0.63; O 0.07 1.03 2.97; O -0.98 2.54 -1.74; O 3.21 0.55 0.84; Zn -1.93 0.82 2.78; Zn 2.97 1.70 -0.63", "imaginary_wavenumber_cm⁻¹": 68}, "end": {"metals_about_the_emptied_site": "InZn3"}, "end_over_the_start_eV": {"r²SCAN": 0.87, "HSE06": 1.03, "DD-PBE0": 1.03, "HISS": 1.24, "HSE06, relaxed": 1.05}, "barrier_eV": {"r²SCAN": 1.12, "HSE06": 1.27, "DD-PBE0": 1.28, "HISS": 1.58, "HSE06, relaxed": 1.29}, "barrier's_range_across_methods": {"eV": 0.47, "percent_of_their_mean": 36}, "zero-point_change_eV": -0.11, "other_saddles_that_slow_it": [{"over_r²SCAN's_highest_eV": {"r²SCAN": -0.06, "HSE06": -0.03, "DD-PBE0": -0.03, "HISS": -0.08}, "imaginary_wavenumber_cm⁻¹": 72, "zero-point_change_eV": -0.09, "prefactor_THz": {"100 °C": 300.0, "250 °C": 220.0, "400 °C": 190.0}}, {"over_r²SCAN's_highest_eV": {"r²SCAN": -0.12, "HSE06": -0.19, "DD-PBE0": -0.2, "HISS": -0.33}, "imaginary_wavenumber_cm⁻¹": 127, "zero-point_change_eV": -0.05, "prefactor_THz": {"100 °C": 120.0, "250 °C": 100.0, "400 °C": 97.0}}], "rates": {"100 °C": {"prefactor_THz": 1400.0, "log10_of_the_rate_per_second": {"r²SCAN": -0.3, "HSE06": -2.6, "DD-PBE0": -2.5, "HISS": -6.4, "HSE06, relaxed": -2.8}, "range_in_decades": 6.1}, "250 °C": {"prefactor_THz": 940.0, "log10_of_the_rate_per_second": {"r²SCAN": 3.8, "HSE06": 2.1, "DD-PBE0": 2.2, "HISS": -0.5, "HSE06, relaxed": 2.0}, "range_in_decades": 4.3}, "400 °C": {"prefactor_THz": 800.0, "log10_of_the_rate_per_second": {"r²SCAN": 6.0, "HSE06": 4.8, "DD-PBE0": 4.8, "HISS": 2.7, "HSE06, relaxed": 4.6}, "range_in_decades": 3.3}}, "notes": ["Its rates count the other saddles given too, while the barrier and the prefactor beside them are those of r²SCAN's highest alone. A height over it is from single points at both saddles, as the search left them, with spin tested only at a narrow gap. Relaxed HSE06 takes HSE06's."]}, {"hop": "the vacancy moves", "saddles_on_the_way": 2, "film's_change": {"furthest_move": "O by 1.77 Å", "move_over_0.5_Å": "10 O, 8 Zn and 3 In", "bonds_broken": "3 In–O and 12 Zn–O", "bonds_made": "6 In–O and 7 Zn–O"}, "saddle": {"its_unstable_mode_moves_most": "Zn", "moving_O's_metals": "Zn at 1.96 Å (4 O), In at 2.11 Å (5 O), Zn at 2.18 Å (4 O)", "atoms_within_3.5_Å_of_the_moving_O_xyz": "O 0.00 0.00 0.00; Zn 1.91 0.40 0.09; In -0.98 -0.82 -1.68; Zn -0.18 2.06 -0.68; Zn -2.15 1.10 0.71; O -1.87 1.38 -1.29; In 0.32 -1.39 2.27; O 1.00 2.47 0.85; O 2.27 -0.70 1.62; O 0.15 -2.64 -1.35; O -1.43 -2.36 1.69; O 2.95 1.31 -1.31", "imaginary_wavenumber_cm⁻¹": 72}, "end": {"metals_about_the_emptied_site": "InZn3"}, "end_over_the_start_eV": {"r²SCAN": 1.06, "HSE06": 1.24, "DD-PBE0": 1.24, "HISS": 1.51, "HSE06, relaxed": 1.25}, "barrier_eV": {"r²SCAN": 1.3, "HSE06": 1.47, "DD-PBE0": 1.47, "HISS": 1.75, "HSE06, relaxed": 1.47}, "barrier's_range_across_methods": {"eV": 0.45, "percent_of_their_mean": 30}, "zero-point_change_eV": -0.1, "rates": {"100 °C": {"prefactor_THz": 5000.0, "log10_of_the_rate_per_second": {"r²SCAN": -1.9, "HSE06": -4.2, "DD-PBE0": -4.2, "HISS": -7.9, "HSE06, relaxed": -4.2}, "range_in_decades": 6.1}, "250 °C": {"prefactor_THz": 3700.0, "log10_of_the_rate_per_second": {"r²SCAN": 3.0, "HSE06": 1.4, "DD-PBE0": 1.4, "HISS": -1.3, "HSE06, relaxed": 1.4}, "range_in_decades": 4.3}, "400 °C": {"prefactor_THz": 3300.0, "log10_of_the_rate_per_second": {"r²SCAN": 5.8, "HSE06": 4.5, "DD-PBE0": 4.5, "HISS": 2.4, "HSE06, relaxed": 4.5}, "range_in_decades": 3.4}}, "notes": ["Its prefactor is unusually large, as the modes are much softer at the saddle. The harmonic rate may be too high, or another of its saddles may limit it."]}, {"hop": "the vacancy moves", "saddles_on_the_way": 3, "at_the_highest": "a rearrangement on the way", "film's_change": {"furthest_move": "O by 2.99 Å", "move_over_0.5_Å": "11 O, 12 Zn and 3 In", "bonds_broken": "3 In–O and 12 Zn–O", "bonds_made": "7 In–O and 12 Zn–O"}, "saddle": {"its_unstable_mode_moves_most": "O", "moving_O's_metals": "Zn at 1.95 Å (4 O), In at 2.02 Å (5 O), Zn at 2.02 Å (5 O)", "atoms_within_3.5_Å_of_the_moving_O_xyz": "O 0.00 0.00 0.00; Zn -0.71 1.70 0.65; In 0.46 -0.09 -1.96; Zn -1.50 -1.17 0.69; O 0.04 -1.85 1.84; O -2.03 0.58 1.55; Zn 0.90 -2.62 0.20; O 1.99 1.29 -1.62; O 1.70 -1.85 -1.43; O -0.81 2.53 -1.25; In 1.64 -0.64 2.36; O -1.10 -3.08 -0.20; Zn 1.02 2.95 -1.05; Zn 3.17 1.25 -0.10", "imaginary_wavenumber_cm⁻¹": 52}, "end": {"metals_about_the_emptied_site": "In2Zn2"}, "end_over_the_start_eV": {"r²SCAN": 1.14, "HSE06": 1.36, "DD-PBE0": 1.36, "HISS": 1.73, "HSE06, relaxed": 1.37}, "barrier_eV": {"r²SCAN": 1.82, "HSE06": 1.99, "DD-PBE0": 2.0, "HISS": 2.34}, "barrier's_range_across_methods": {"eV": 0.53, "percent_of_their_mean": 26}, "zero-point_change_eV": -0.12, "other_saddles_that_slow_it": [{"over_r²SCAN's_highest_eV": {"r²SCAN": -0.21, "HSE06": -0.38, "DD-PBE0": -0.37, "HISS": -0.55}, "imaginary_wavenumber_cm⁻¹": 67, "zero-point_change_eV": -0.07, "prefactor_THz": {"100 °C": 120.0, "250 °C": 97.0, "400 °C": 90.0}}], "rates": {"100 °C": {"prefactor_THz": 3100.0, "log10_of_the_rate_per_second": {"r²SCAN": -9.0, "HSE06": -11.4, "DD-PBE0": -11.5, "HISS": -16.2}, "range_in_decades": 7.1}, "250 °C": {"prefactor_THz": 2100.0, "log10_of_the_rate_per_second": {"r²SCAN": -2.2, "HSE06": -3.8, "DD-PBE0": -3.9, "HISS": -7.3}, "range_in_decades": 5.0}, "400 °C": {"prefactor_THz": 1800.0, "log10_of_the_rate_per_second": {"r²SCAN": 1.5, "HSE06": 0.3, "DD-PBE0": 0.3, "HISS": -2.3}, "range_in_decades": 3.8}}, "notes": ["At the saddle, relaxing in HSE06 led to another structure, with a move of 0.7 Å, so that has no value.", "Its prefactor is unusually large, as the modes are much softer at the saddle. The harmonic rate may be too high.", "Its rates count the other saddle given too, while the barrier and the prefactor beside them are those of r²SCAN's highest alone. A height over it is from single points at both saddles, as the search left them, with spin tested only at a narrow gap."]}]}, {"charge": "0", "start": {"vacant_O_site_in_the_perfect_film": {"its_metals_(and_how_many_O_each_has)": "Zn at 1.95 Å (4 O), Zn at 1.98 Å (4 O), In at 2.17 Å (6 O), In at 2.28 Å (6 O)", "Bader_charge_e": -1.3, "electron's_potential_energy_over_the_mean_at_O_eV": 0.41}, "trapped_electrons": {"of_the_highest_filled_level": "Zn with 3 O has 16% (and gains 0.45 e), Zn with 3 O has 15% (and gains 0.45 e), In with 5 O has 5% (and gains 0.24 e)", "closest_of_those_metals": "Zn–Zn at 2.51 Å, against 3.34 in the perfect film"}}, "search": "12 relaxations at neighbouring places, 10 NEBs and 17 saddles", "ionising": "It can give electrons to the conduction band. In r²SCAN the lowest such way found has its top 0.22 eV over the start. That is only an upper bound, and has no rate, since the band lies well over its true edge at this k-point.", "hops": "None with a converged saddle and its electrons trapped all the way was found within about 3.5 eV, which doesn't show that there is none."}], "note_on_the_runs": "A run of rough relaxations has up to four, with the time of all and the steps of the longest.", "run_times": ["rough r²SCAN relaxations of a search, in our DFT code, 6 runs (155 atoms): 181 to 343 s each on 8 vCPUs (AMD EPYC).", "rough r²SCAN bands, with their saddles and descents, in our DFT code, 50 runs (155 atoms): 79 to 2,049 s each on 8 vCPUs (AMD EPYC, Intel Xeon).", "r²SCAN saddle search and single point, in our DFT code, 4 runs (155 atoms): 206 to 254 s each on 8 vCPUs (AMD EPYC).", "single points in HSE06, DD-PBE0, HISS, with the search for lower states, in our DFT code, 6 runs (155 atoms): 35 to 60 s each on one H100.", "HSE06 saddle search and single point, in our DFT code, 2 runs (155 atoms): 579 to 606 s each on 16 vCPUs (AMD EPYC).", "r²SCAN relaxation and single point, in our DFT code, 3 runs (155 atoms): 136 to 151 s each on 8 vCPUs (AMD EPYC).", "HSE06 relaxation and single point, in our DFT code, 3 runs (155 atoms): 20 to 31 s each on one H100.", "the whole cell's rough r²SCAN force constants, by finite differences, in our DFT code, 7 runs (155 atoms): 131 to 195 s each on one H100.", "HSE06 saddle search and single point, in our DFT code (155 atoms): 56 s on one H100.", "single points in r²SCAN, HSE06, DD-PBE0, HISS, with the search for lower states, in our DFT code, 5 runs (155 atoms): 37 to 59 s each on one H100."]}